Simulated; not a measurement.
{"material": "I-43d Bi₄Ge₃O₁₂(100) on Cm AlGa₃N₄(010) [wurtzite (11-20)]", "family": "junctions of semiconductors and insulators", "design": {"substrate": "AlGa3N4", "film": "Bi4Ge3O12", "fit": 1}, "method": "One abrupt interface between two stoichiometric slabs in vacuum, at 0 K, with the film strained to the substrate. Indices are on the axes of each space group's standard setting. Each crystal was relaxed beforehand in r²SCAN+rVV10 in VASP. The learned potential PET-MAD ranked its faces and endings, and with D3 chose the arrangement, and but for magnetic metals and some other magnets set the film's thinning and inner displacements and each slab's far face, which DFT holds as they are. r²SCAN+rVV10 in our DFT code (PAW, 480 eV, dipole correction) relaxed up to 6 Å on each side of the interface, and the same atoms of each slab alone, for up to three pairs of endings. The values are those of the pair with the highest work of separation less the cost of its two cuts, which is the potential's less what the bare slabs gain in DFT. That pair's bare film is then compared, by its shape, with a table, made once beforehand, of the substrates that this library's calculations relaxed for the same cut of its face. Here the most like of them lies clearly above the lowest in a cell that tiles this one, of those with no more paired anions. So the film is also started from that lowest slab, strained to fit, and relaxed and run in the same way as the search's. It ends 0.07 J/m² lower, so the work of separation, the film's bare levels and the dipole are that film's. The field that carries the film's band edges to the interface in the joined cell is still fitted with the search's own film. Band edges are those of the unstrained bulk crystals in HSE06, plus any spin–orbit shift, lined up by the atoms' potentials in each slab's middle, and followed to the interface along any field there. The spin–orbit shifts of Bi₄Ge₃O₁₂ are HSE06's own, on that build. They're how far the whole zone's edges move, against the mean potential, when the coupling is turned on. The spin–orbit shifts of AlGa₃N₄ are from r²SCAN in VASP.", "check_against_measurements": {"summary": "The valence offsets were compared with published measurements on 103 pairs, whatever face was measured, and the conduction offsets on 40, many of them derived from measured gaps. They were 0.91 and 0.93 eV off (root mean square). Half of the valence offsets were within 0.38 eV, but 19 missed by over 1 eV, and the worst by 3.9 eV. Sorted afterwards, those with a face that is said to be made neutral by a partly filled plane, or with a warning of a field, did no better than predicting no change, and those with a gap of over 6 eV were about 1.2 eV off. The work and the dipole are unchecked. About a fifth of the library was added after this comparison: most of its magnets, ordered alloys and semimetals, every crystal of over 24 atoms, and those with Pr, Nd or a noble gas.", "properties": {"valence offset": {"bar": "missed, with a mean error in a change of 0.92 eV, against a bar of 0.35 and 1.76 for predicting no change", "least_change_taken_as_resolved": "0.95 eV"}, "conduction offset": {"bar": "missed, with a mean error in a change of 0.70 eV, against a bar of 0.35 and 1.42 for predicting no change", "least_change_taken_as_resolved": "0.95 eV"}}}, "known_limit": "Our DFT code often warns that a k-mesh, which is shifted off Γ, lacks the crystal's symmetry. For 107 bulk crystals with that warning, the HSE06 gaps were within 0.1 eV of VASP's. Its effect on the slabs is untested.", "warnings": ["AlGa₃N₄ is a small ordered cell, which stands for a crystal whose mixed atoms are usually disordered. Its gap and band edges may differ from a random one's by a few tenths of an eV.", "Only those faces of Bi₄Ge₃O₁₂ that have small cells were tried, so it may have one of lower energy.", "Nothing tests how far the two crystals would react in time, or whether this interface could be grown. Other faces, endings or oxygen contents can give very different values."], "caution": "Some of these results are doubtful; see the notes after them.", "substrate": {"formula": "AlGa3N4", "space_group": "Cm", "lattice_lengths_A": [11.642, 3.161, 5.475], "face": "(010)", "cells_in_the_ending": 1, "outer_planes_before_relaxing": "AlGa₃N₄, AlGa₃N₄ at 1.6 Å", "on_the_relaxed_bare_face": "each element's outermost atom lies at a depth of 0.0 Å for N, 0.2 Å for Ga and 0.3 Å for Al", "hse06_gap_eV": 3.73, "r2scan_rvv10_gap_without_spin_orbit_coupling_eV": 2.87, "spin_orbit_coupling_included": true, "bare_ionisation_energy_eV": 6.68, "bare_electron_affinity_eV": 2.95}, "film": {"formula": "Bi4Ge3O12", "space_group": "I-43d", "lattice_lengths_A": [10.468, 10.468, 10.468], "face": "(100)", "cells_in_the_ending": 1, "outer_planes_before_relaxing": "O, Ge at 1.3 Å, O₂ at 1.7 Å, Bi₂O₂ at 2.1 Å (the cut goes through a plane of GeO₄, and leaves it partly filled, with O)", "on_the_relaxed_bare_face": "each element's outermost atom lies at a depth of 0.0 Å for O, 0.6 Å for Bi and 0.8 Å for Ge", "note": "The lattice lengths are the unstrained crystal's, and the bare levels the strained film's.", "hse06_gap_eV": 4.44, "r2scan_rvv10_gap_without_spin_orbit_coupling_eV": 4.15, "spin_orbit_coupling_included": true, "bare_ionisation_energy_eV": 7.15, "bare_electron_affinity_eV": 2.71}, "fit": "1 cell of Bi₄Ge₃O₁₂(100) on 2 of AlGa₃N₄(010), with [001] along [101], in 112.5 Å² and 325 atoms; the film is strained by +4.6% and −1.8% in the plane and −0.4% along its normal", "values": {"valence_offset_eV": -0.83, "conduction_offset_eV": -0.12, "work_of_separation_J_per_m2": 1.44, "shortest_distance_across_A": 1.79, "interface_dipole_eV": -0.37, "alignment": "between types I and II, as the two conduction edges are nearly level"}, "standard_errors": {}, "definitions": {"valence_offset_eV": "The film's valence edge less the substrate's.", "conduction_offset_eV": "The film's conduction edge less the substrate's.", "work_of_separation_J_per_m2": "The energy to part the interface into two relaxed slabs, with the film still strained.", "shortest_distance_across_A": "The shortest distance between an atom of the substrate and one of the film.", "interface_dipole_eV": "How far joining raises the film's levels against the substrate's, from where a common vacuum level puts them."}, "search": ["the learned potential PET-MAD, with D3's dispersion, relaxed 32 placings, and has a work of separation of 1.52 J/m² for this one, against its own bare slabs", "AlGa₃N₄ ends, before relaxing and in one cell of its face, in AlGa₃N₄, AlGa₃N₄ at 1.6 Å", "Bi₄Ge₃O₁₂ ends, before relaxing and in one cell of its face, in O, Ge at 1.3 Å, O₂ at 1.7 Å, Bi₂O₂ at 2.1 Å (the cut goes through a plane of GeO₄, and leaves it partly filled, with O)", "AlGa₃N₄'s indices are on its ordered cell's axes, and its (010) is the (11-20) face of its parent wurtzite"], "other_endings": [], "bonding": "shortest distance across 1.79 Å (O–Al, the film's atom first); contacts within 1.17 times their covalent radii and 0.7 Å of both atoms' shortest: O–Al 1.8 per nm² at 1.79–1.90 Å, O–Ga 4.4 per nm² at 1.83–2.01 Å, Ge–N 1.8 per nm² at 1.84–1.87 Å, Bi–N 2.7 per nm² at 2.24–2.45 Å", "structure": {"cell_A": [[0.001, 10.274, 0.0], [-10.951, 0.0, 0.0], [0.0, 0.0, 51.2]], "symbols": "Ga Ga Ga Al N N N N Ga Ga Ga Al N N N N Ga Ga Ga Al N N N N Ga Ga Ga Al N N N N Ga Ga Ga Al N N N N Ga Ga Ga Al N N N N Ga Ga Ga Al N N N N Ga Ga Ga Al N N N N Ga Ga Ga Al N N N N Ga Ga Ga Al N N N N Ga Ga Ga Al N N N N Ga Ga Ga Al N N N N Ga Ga Ga Al N N N N Ga Ga Ga Al N N N N Ga Ga Ga Al N N N N Ga Ga Ga Al N N N N Ga Ga Ga Al N N N N Ga Ga Ga Al N N N N Ga Ga Ga Al N N N N Ga Ga Ga Al N N N N Ga Ga Ga Al N N N N Ga Ga Ga Al N N N N Ga Ga Ga Al N N N N Ga Ga Ga Al N N N N O Ge O O O O Bi Bi Ge O O O Bi Bi O O O O Ge Ge O O O O Bi Bi Ge O O O O Bi Bi O O O O Ge Ge O O O O Bi Bi Ge O O O O Bi Bi O O O O Ge Ge O O O O Bi Bi Ge O O O O Bi Bi O O O O Ge Ge O O O O Bi Bi Ge O O O O Bi Bi O O O O Ge Ge O O O O Bi Bi Ge O O O O Bi Bi O O O O Ge Ge O O O O Bi Bi Ge O O O Bi Bi O O O O Ge O", "substrate_atoms": 192, "positions_from_the_learned_potential_A": [[-2.94, 5.03, 6.77], [-4.39, 2.45, 6.78], [-2.92, 10.17, 6.77], [-4.38, 7.61, 6.8], [-2.72, 3.22, 6.63], [-4.6, 0.65, 6.52], [-2.76, 8.36, 6.57], [-4.57, 5.85, 6.56], [-0.03, 0.0, 8.09], [-1.81, 7.72, 8.1], [-5.49, 5.15, 8.09], [-1.81, 2.59, 8.12], [-5.44, 8.32, 8.15], [-1.83, 5.78, 8.13], [-0.04, 3.2, 8.14], [-1.83, 0.69, 8.13], [-2.74, 5.14, 9.74], [-4.56, 2.58, 9.74], [-2.74, 0.01, 9.74], [-4.55, 7.72, 9.74], [-2.69, 3.17, 9.73], [-4.58, 0.63, 9.71], [-2.76, 8.34, 9.72], [-4.57, 5.81, 9.71], [0.0, 10.27, 11.3], [-1.82, 7.72, 11.3], [-5.47, 5.16, 11.3], [-1.82, 2.59, 11.3], [-5.43, 8.31, 11.3], [-1.82, 5.77, 11.3], [-0.03, 3.21, 11.3], [-1.82, 0.69, 11.3], [-2.74, 5.14, 12.88], [-4.56, 2.58, 12.88], [-2.73, 0.02, 12.88], [-4.56, 7.72, 12.88], [-2.7, 3.17, 12.88], [-4.56, 0.64, 12.88], [-2.77, 8.34, 12.88], [-4.55, 5.83, 12.88], [0.0, 10.27, 14.46], [-1.82, 7.72, 14.46], [-5.47, 5.16, 14.46], [-1.82, 2.59, 14.46], [-5.43, 8.31, 14.46], [-1.82, 5.77, 14.46], [-0.03, 3.21, 14.46], [-1.82, 0.69, 14.46], [-2.74, 5.14, 16.04], [-4.56, 2.58, 16.04], [-2.73, 0.02, 16.04], [-4.56, 7.72, 16.04], [-2.7, 3.17, 16.04], [-4.56, 0.64, 16.04], [-2.77, 8.34, 16.04], [-4.55, 5.83, 16.04], [0.0, 10.27, 17.62], [-1.82, 7.72, 17.62], [-5.47, 5.16, 17.62], [-1.82, 2.59, 17.62], [-5.43, 8.31, 17.62], [-1.82, 5.77, 17.62], [-0.03, 3.21, 17.62], [-1.82, 0.69, 17.62], [-2.73, 5.13, 19.2], [-4.58, 2.59, 19.2], [-2.74, 0.02, 19.19], [-4.56, 7.72, 19.19], [-2.71, 3.18, 19.16], [-4.57, 0.65, 19.21], [-2.76, 8.34, 19.2], [-4.54, 5.82, 19.19], [-0.01, 0.01, 20.8], [-1.78, 7.72, 20.73], [-5.48, 5.18, 20.76], [-1.82, 2.58, 20.7], [-5.41, 8.32, 20.74], [-1.8, 5.78, 20.79], [-0.03, 3.2, 20.76], [-1.82, 0.69, 20.76], [-2.75, 5.12, 22.34], [-4.61, 2.56, 22.29], [-2.74, 0.08, 22.36], [-4.53, 7.74, 22.34], [-2.76, 3.18, 22.2], [-4.57, 0.65, 22.41], [-2.72, 8.38, 22.36], [-4.5, 5.84, 22.31], [-0.02, 0.0, 24.01], [-1.57, 7.69, 23.66], [-5.47, 5.2, 23.83], [-1.93, 2.59, 23.75], [-5.4, 8.37, 23.78], [-1.79, 5.85, 23.97], [-0.18, 3.2, 23.81], [-1.86, 0.73, 23.98], [-8.41, 5.03, 6.77], [-9.87, 2.45, 6.78], [-8.39, 10.17, 6.77], [-9.86, 7.61, 6.8], [-8.2, 3.22, 6.63], [-10.07, 0.65, 6.52], [-8.24, 8.36, 6.57], [-10.05, 5.85, 6.56], [-5.5, 0.0, 8.09], [-7.28, 7.72, 8.1], [-0.01, 5.15, 8.09], [-7.29, 2.59, 8.12], [-10.91, 8.32, 8.15], [-7.3, 5.78, 8.13], [-5.52, 3.2, 8.14], [-7.3, 0.69, 8.13], [-8.22, 5.14, 9.74], [-10.03, 2.58, 9.74], [-8.21, 0.01, 9.74], [-10.03, 7.72, 9.74], [-8.17, 3.17, 9.73], [-10.05, 0.63, 9.71], [-8.24, 8.34, 9.72], [-10.04, 5.81, 9.71], [-5.47, 10.27, 11.3], [-7.3, 7.72, 11.3], [-10.94, 5.16, 11.3], [-7.3, 2.59, 11.3], [-10.91, 8.31, 11.3], [-7.3, 5.77, 11.3], [-5.51, 3.21, 11.3], [-7.29, 0.69, 11.3], [-8.21, 5.14, 12.88], [-10.04, 2.58, 12.88], [-8.2, 0.02, 12.88], [-10.03, 7.72, 12.88], [-8.17, 3.17, 12.88], [-10.04, 0.64, 12.88], [-8.25, 8.34, 12.88], [-10.03, 5.83, 12.88], [-5.47, 10.27, 14.46], [-7.3, 7.72, 14.46], [-10.94, 5.16, 14.46], [-7.3, 2.59, 14.46], [-10.91, 8.31, 14.46], [-7.3, 5.77, 14.46], [-5.51, 3.21, 14.46], [-7.29, 0.69, 14.46], [-8.21, 5.14, 16.04], [-10.04, 2.58, 16.04], [-8.2, 0.02, 16.04], [-10.03, 7.72, 16.04], [-8.17, 3.17, 16.04], [-10.04, 0.64, 16.04], [-8.25, 8.34, 16.04], [-10.03, 5.83, 16.04], [-5.47, 10.27, 17.62], [-7.3, 7.72, 17.62], [-10.94, 5.16, 17.62], [-7.3, 2.59, 17.62], [-10.91, 8.31, 17.62], [-7.3, 5.77, 17.62], [-5.51, 3.21, 17.62], [-7.29, 0.69, 17.62], [-8.21, 5.14, 19.21], [-10.03, 2.59, 19.19], [-8.2, 0.03, 19.21], [-10.02, 7.74, 19.21], [-8.18, 3.18, 19.21], [-10.04, 0.64, 19.21], [-8.24, 8.35, 19.21], [-10.03, 5.84, 19.19], [-5.5, 0.0, 20.8], [-7.28, 7.74, 20.8], [-10.91, 5.16, 20.76], [-7.34, 2.59, 20.82], [-10.89, 8.32, 20.81], [-7.3, 5.79, 20.78], [-5.56, 3.22, 20.76], [-7.32, 0.7, 20.79], [-8.17, 5.16, 22.44], [-10.04, 2.56, 22.34], [-8.24, 0.05, 22.43], [-9.95, 7.73, 22.39], [-8.21, 3.21, 22.42], [-10.09, 0.62, 22.4], [-8.22, 8.36, 22.4], [-10.02, 5.84, 22.35], [-5.77, 10.2, 23.86], [-7.11, 7.65, 23.87], [-10.91, 5.11, 23.86], [-7.39, 2.61, 24.06], [-10.81, 8.31, 24.04], [-7.22, 5.78, 23.95], [-5.51, 3.19, 23.89], [-7.38, 0.8, 23.9], [-3.59, 9.04, 44.68], [-3.41, 8.96, 43.07], [-6.45, 10.2, 42.24], [-8.03, 2.79, 42.36], [-1.59, 1.99, 40.98], [-2.32, 9.83, 42.04], [-3.67, 1.96, 41.74], [-0.13, 0.24, 41.92], [-7.36, 1.31, 41.64], [-4.34, 8.05, 41.89], [-10.56, 8.47, 41.86], [-3.7, 4.03, 41.5], [-6.32, 8.25, 41.17], [-7.85, 4.44, 40.84], [-8.99, 6.22, 41.3], [-5.98, 5.83, 41.08], [-6.04, 2.1, 40.73], [-8.81, 0.59, 40.87], [-4.58, 5.01, 40.37], [-10.05, 7.42, 40.58], [-3.65, 1.45, 39.71], [-0.47, 0.02, 39.83], [-3.26, 5.89, 39.62], [-0.56, 6.77, 39.78], [-1.03, 4.57, 39.55], [-2.7, 8.04, 39.56], [-1.86, 1.14, 39.3], [-5.38, 4.15, 39.04], [-9.14, 8.27, 39.28], [-5.11, 8.24, 39.24], [-9.77, 4.41, 39.14], [-9.21, 0.16, 38.78], [-5.65, 1.96, 38.61], [-7.0, 10.08, 38.66], [-7.87, 2.48, 38.64], [-1.23, 2.46, 38.29], [-2.45, 10.06, 38.21], [-8.82, 3.7, 37.84], [-6.05, 8.84, 37.86], [-1.18, 4.98, 37.46], [-2.71, 7.55, 37.46], [-7.02, 7.56, 37.12], [-7.82, 4.96, 37.12], [-9.18, 7.12, 36.97], [-5.65, 5.41, 36.97], [-1.94, 6.26, 36.54], [-9.76, 2.97, 36.57], [-5.08, 9.56, 36.57], [-5.44, 3.29, 36.56], [-9.39, 9.24, 36.56], [-0.97, 2.83, 36.13], [-2.91, 9.69, 36.13], [-3.32, 1.54, 35.98], [-0.56, 0.71, 35.98], [-0.6, 6.99, 35.66], [-3.28, 5.53, 35.66], [-10.16, 10.12, 35.25], [-4.68, 2.4, 35.25], [-8.76, 6.99, 34.84], [-6.08, 5.53, 34.84], [-8.8, 0.71, 34.52], [-6.04, 1.54, 34.52], [-6.45, 9.69, 34.37], [-8.39, 2.83, 34.37], [-7.42, 6.26, 33.96], [-10.92, 9.24, 33.94], [-3.92, 3.29, 33.94], [-10.55, 2.97, 33.92], [-4.28, 9.56, 33.92], [-3.71, 5.4, 33.53], [-0.18, 7.12, 33.53], [-1.54, 4.96, 33.37], [-2.34, 7.56, 33.38], [-6.65, 7.55, 33.04], [-8.18, 4.98, 33.04], [-3.32, 8.83, 32.64], [-0.57, 3.69, 32.64], [-6.65, 10.11, 32.24], [-8.18, 2.41, 32.24], [-1.54, 2.43, 31.91], [-2.34, 10.1, 31.91], [-3.71, 1.98, 31.76], [-0.18, 0.27, 31.76], [-7.42, 1.13, 31.33], [-4.28, 8.1, 31.36], [-10.55, 4.42, 31.36], [-10.92, 8.42, 31.35], [-3.92, 4.1, 31.35], [-6.45, 7.97, 30.91], [-8.39, 4.56, 30.91], [-8.8, 6.68, 30.76], [-6.03, 5.85, 30.76], [-6.07, 1.8, 30.47], [-8.77, 0.41, 30.45], [-4.67, 4.99, 30.1], [-10.14, 7.59, 30.01], [-3.29, 1.69, 29.61], [-0.63, 0.23, 29.66], [-3.51, 5.83, 29.06], [-0.5, 6.74, 29.13], [-0.94, 4.31, 28.79], [-2.44, 7.7, 28.64], [-1.93, 1.0, 28.77], [-5.53, 4.05, 28.95], [-9.48, 8.55, 28.69], [-5.63, 8.0, 27.71], [-9.88, 4.23, 28.11], [-9.35, 0.41, 28.4], [-5.75, 1.97, 28.28], [-7.33, 10.22, 27.86], [-7.81, 2.7, 28.23], [-1.05, 2.27, 27.96], [-2.37, 9.94, 27.69], [-8.36, 4.01, 27.18], [-6.57, 9.11, 26.74], [-1.57, 4.73, 26.82], [-2.42, 7.23, 26.52], [-7.75, 8.25, 25.66], [-7.79, 5.66, 27.17], [-9.78, 7.43, 26.12], [-5.63, 5.77, 27.27], [-2.56, 5.57, 25.66], [-8.39, 3.16, 25.57], [-5.48, 10.17, 25.84], [-5.6, 3.51, 26.54], [-10.62, 2.6, 25.9], [-3.2, 9.93, 25.69], [-3.71, 1.6, 26.26], [-10.35, 0.53, 25.67], [-10.01, 5.5, 25.4], [-4.34, 5.67, 25.36], [-4.45, 2.93, 25.38], [-2.85, 3.6, 24.92]], "relaxed_positions_A": [[-2.94, 5.03, 6.77], [-4.39, 2.45, 6.78], [-2.92, 10.17, 6.77], [-4.38, 7.61, 6.8], [-2.72, 3.22, 6.63], [-4.6, 0.65, 6.52], [-2.76, 8.36, 6.57], [-4.57, 5.85, 6.56], [-0.03, 0.0, 8.09], [-1.81, 7.72, 8.1], [-5.49, 5.15, 8.09], [-1.81, 2.59, 8.12], [-5.44, 8.32, 8.15], [-1.83, 5.78, 8.13], [-0.04, 3.2, 8.14], [-1.83, 0.69, 8.13], [-2.74, 5.14, 9.74], [-4.56, 2.58, 9.74], [-2.74, 0.01, 9.74], [-4.55, 7.72, 9.74], [-2.69, 3.17, 9.73], [-4.58, 0.63, 9.71], [-2.76, 8.34, 9.72], [-4.57, 5.81, 9.71], [0.0, 10.27, 11.3], [-1.82, 7.72, 11.3], [-5.47, 5.16, 11.3], [-1.82, 2.59, 11.3], [-5.43, 8.31, 11.3], [-1.82, 5.77, 11.3], [-0.03, 3.21, 11.3], [-1.82, 0.69, 11.3], [-2.74, 5.14, 12.88], [-4.56, 2.58, 12.88], [-2.73, 0.02, 12.88], [-4.56, 7.72, 12.88], [-2.7, 3.17, 12.88], [-4.56, 0.64, 12.88], [-2.77, 8.34, 12.88], [-4.55, 5.83, 12.88], [0.0, 10.27, 14.46], [-1.82, 7.72, 14.46], [-5.47, 5.16, 14.46], [-1.82, 2.59, 14.46], [-5.43, 8.31, 14.46], [-1.82, 5.77, 14.46], [-0.03, 3.21, 14.46], [-1.82, 0.69, 14.46], [-2.74, 5.14, 16.04], [-4.56, 2.58, 16.04], [-2.73, 0.02, 16.04], [-4.56, 7.72, 16.04], [-2.7, 3.17, 16.04], [-4.56, 0.64, 16.04], [-2.77, 8.34, 16.04], [-4.55, 5.83, 16.04], [0.0, 10.27, 17.62], [-1.82, 7.72, 17.62], [-5.47, 5.16, 17.62], [-1.82, 2.59, 17.62], [-5.43, 8.31, 17.62], [-1.82, 5.77, 17.62], [-0.03, 3.21, 17.62], [-1.82, 0.69, 17.62], [-2.74, 5.14, 19.2], [-4.58, 2.58, 19.2], [-2.75, 0.03, 19.19], [-4.56, 7.72, 19.19], [-2.72, 3.19, 19.17], [-4.58, 0.64, 19.22], [-2.77, 8.35, 19.19], [-4.55, 5.82, 19.2], [-0.01, 0.01, 20.79], [-1.8, 7.73, 20.73], [-5.48, 5.17, 20.77], [-1.82, 2.59, 20.71], [-5.43, 8.32, 20.75], [-1.8, 5.79, 20.79], [-0.03, 3.21, 20.77], [-1.83, 0.69, 20.77], [-2.74, 5.12, 22.34], [-4.61, 2.56, 22.3], [-2.77, 0.07, 22.35], [-4.56, 7.74, 22.34], [-2.76, 3.18, 22.21], [-4.6, 0.64, 22.42], [-2.75, 8.38, 22.34], [-4.5, 5.83, 22.32], [-0.07, 0.05, 23.96], [-1.64, 7.68, 23.66], [-5.46, 5.21, 23.86], [-1.91, 2.62, 23.76], [-5.45, 8.36, 23.79], [-1.78, 5.85, 23.96], [-0.16, 3.24, 23.85], [-1.9, 0.75, 23.96], [-8.41, 5.03, 6.77], [-9.87, 2.45, 6.78], [-8.39, 10.17, 6.77], [-9.86, 7.61, 6.8], [-8.2, 3.22, 6.63], [-10.07, 0.65, 6.52], [-8.24, 8.36, 6.57], [-10.05, 5.85, 6.56], [-5.5, 0.0, 8.09], [-7.28, 7.72, 8.1], [-0.01, 5.15, 8.09], [-7.29, 2.59, 8.12], [-10.91, 8.32, 8.15], [-7.3, 5.78, 8.13], [-5.52, 3.2, 8.14], [-7.3, 0.69, 8.13], [-8.22, 5.14, 9.74], [-10.03, 2.58, 9.74], [-8.21, 0.01, 9.74], [-10.03, 7.72, 9.74], [-8.17, 3.17, 9.73], [-10.05, 0.63, 9.71], [-8.24, 8.34, 9.72], [-10.04, 5.81, 9.71], [-5.47, 10.27, 11.3], [-7.3, 7.72, 11.3], [-10.94, 5.16, 11.3], [-7.3, 2.59, 11.3], [-10.91, 8.31, 11.3], [-7.3, 5.77, 11.3], [-5.51, 3.21, 11.3], [-7.29, 0.69, 11.3], [-8.21, 5.14, 12.88], [-10.04, 2.58, 12.88], [-8.2, 0.02, 12.88], [-10.03, 7.72, 12.88], [-8.17, 3.17, 12.88], [-10.04, 0.64, 12.88], [-8.25, 8.34, 12.88], [-10.03, 5.83, 12.88], [-5.47, 10.27, 14.46], [-7.3, 7.72, 14.46], [-10.94, 5.16, 14.46], [-7.3, 2.59, 14.46], [-10.91, 8.31, 14.46], [-7.3, 5.77, 14.46], [-5.51, 3.21, 14.46], [-7.29, 0.69, 14.46], [-8.21, 5.14, 16.04], [-10.04, 2.58, 16.04], [-8.2, 0.02, 16.04], [-10.03, 7.72, 16.04], [-8.17, 3.17, 16.04], [-10.04, 0.64, 16.04], [-8.25, 8.34, 16.04], [-10.03, 5.83, 16.04], [-5.47, 10.27, 17.62], [-7.3, 7.72, 17.62], [-10.94, 5.16, 17.62], [-7.3, 2.59, 17.62], [-10.91, 8.31, 17.62], [-7.3, 5.77, 17.62], [-5.51, 3.21, 17.62], [-7.29, 0.69, 17.62], [-8.21, 5.14, 19.22], [-10.03, 2.58, 19.19], [-8.2, 0.03, 19.21], [-10.02, 7.73, 19.2], [-8.18, 3.18, 19.21], [-10.04, 0.64, 19.21], [-8.24, 8.35, 19.21], [-10.03, 5.83, 19.2], [-5.51, 0.0, 20.8], [-7.29, 7.74, 20.81], [-10.91, 5.16, 20.78], [-7.34, 2.59, 20.82], [-10.9, 8.32, 20.79], [-7.31, 5.79, 20.79], [-5.55, 3.22, 20.76], [-7.33, 0.69, 20.79], [-8.17, 5.17, 22.44], [-10.04, 2.59, 22.35], [-8.25, 0.06, 22.44], [-9.97, 7.74, 22.36], [-8.21, 3.22, 22.41], [-10.1, 0.66, 22.39], [-8.24, 8.37, 22.41], [-10.02, 5.85, 22.36], [-5.79, 10.19, 23.87], [-7.16, 7.62, 23.91], [-10.87, 5.16, 23.92], [-7.39, 2.62, 24.06], [-10.88, 8.37, 23.96], [-7.21, 5.76, 23.96], [-5.51, 3.19, 23.91], [-7.39, 0.81, 23.91], [-3.53, 8.97, 44.7], [-3.35, 8.9, 43.09], [-6.39, 10.14, 42.26], [-7.96, 2.72, 42.38], [-1.53, 1.93, 41.0], [-2.26, 9.77, 42.06], [-3.6, 1.89, 41.76], [-0.07, 0.18, 41.94], [-7.3, 1.25, 41.67], [-4.28, 7.99, 41.91], [-10.5, 8.41, 41.88], [-3.64, 3.96, 41.52], [-6.25, 8.18, 41.19], [-7.78, 4.38, 40.86], [-8.92, 6.16, 41.32], [-5.92, 5.76, 41.1], [-5.98, 2.04, 40.75], [-8.75, 0.52, 40.89], [-4.51, 4.95, 40.39], [-9.99, 7.36, 40.6], [-3.59, 1.39, 39.73], [-0.4, -0.04, 39.85], [-3.2, 5.83, 39.64], [-0.5, 6.71, 39.8], [-0.96, 4.51, 39.57], [-2.63, 7.97, 39.58], [-1.8, 1.08, 39.32], [-5.32, 4.08, 39.07], [-9.08, 8.2, 39.3], [-5.04, 8.18, 39.26], [-9.71, 4.35, 39.16], [-9.14, 0.1, 38.8], [-5.59, 1.89, 38.63], [-6.93, 10.01, 38.68], [-7.81, 2.41, 38.66], [-1.16, 2.4, 38.31], [-2.38, 10.0, 38.23], [-8.76, 3.63, 37.86], [-5.99, 8.77, 37.88], [-1.11, 4.91, 37.48], [-2.64, 7.48, 37.48], [-6.96, 7.5, 37.14], [-7.75, 4.9, 37.14], [-9.12, 7.05, 36.99], [-5.59, 5.34, 36.99], [-1.88, 6.2, 36.56], [-9.7, 2.9, 36.6], [-5.01, 9.49, 36.59], [-5.38, 3.22, 36.58], [-9.33, 9.17, 36.58], [-0.91, 2.77, 36.15], [-2.85, 9.63, 36.15], [-3.26, 1.48, 36.0], [-0.5, 0.65, 36.0], [-0.54, 6.93, 35.68], [-3.22, 5.47, 35.68], [-10.09, 10.06, 35.27], [-4.62, 2.34, 35.27], [-8.7, 6.93, 34.86], [-6.01, 5.47, 34.86], [-8.74, 0.65, 34.54], [-5.97, 1.48, 34.54], [-6.38, 9.63, 34.39], [-8.33, 2.77, 34.39], [-7.35, 6.2, 33.98], [-10.86, 9.17, 33.96], [-3.85, 3.22, 33.96], [-10.49, 2.9, 33.94], [-4.22, 9.49, 33.94], [-3.64, 5.34, 33.55], [-0.11, 7.05, 33.55], [-1.48, 4.9, 33.39], [-2.28, 7.5, 33.4], [-6.59, 7.49, 33.06], [-8.12, 4.91, 33.06], [-3.25, 8.76, 32.66], [-0.51, 3.63, 32.66], [-6.59, 10.05, 32.26], [-8.12, 2.35, 32.26], [-1.48, 2.36, 31.93], [-2.28, 10.03, 31.93], [-3.65, 1.92, 31.78], [-0.12, 0.2, 31.78], [-7.35, 1.06, 31.35], [-4.22, 8.04, 31.38], [-10.49, 4.35, 31.38], [-10.85, 8.36, 31.37], [-3.85, 4.04, 31.37], [-6.38, 7.91, 30.93], [-8.33, 4.49, 30.93], [-8.74, 6.62, 30.79], [-5.97, 5.78, 30.78], [-6.01, 1.74, 30.5], [-8.71, 0.36, 30.48], [-4.59, 4.93, 30.12], [-10.07, 7.54, 30.02], [-3.26, 1.63, 29.63], [-0.6, 0.16, 29.69], [-3.41, 5.79, 29.14], [-0.44, 6.68, 29.14], [-0.89, 4.28, 28.79], [-2.38, 7.66, 28.65], [-1.89, 0.96, 28.79], [-5.42, 3.95, 28.99], [-9.4, 8.51, 28.72], [-5.61, 7.95, 27.65], [-9.84, 4.12, 28.08], [-9.27, 0.36, 28.43], [-5.66, 1.89, 28.31], [-7.27, 10.15, 27.92], [-7.73, 2.58, 28.27], [-1.03, 2.22, 27.97], [-2.35, 9.91, 27.69], [-8.27, 3.91, 27.24], [-6.58, 9.05, 26.74], [-1.6, 4.66, 26.84], [-2.29, 7.2, 26.52], [-7.83, 8.28, 25.67], [-7.62, 5.5, 27.34], [-10.01, 7.71, 26.03], [-5.51, 5.69, 27.32], [-2.52, 5.55, 25.65], [-8.38, 3.16, 25.58], [-5.51, 10.16, 25.86], [-5.58, 3.47, 26.57], [-10.61, 2.56, 25.93], [-3.22, 9.92, 25.7], [-3.69, 1.59, 26.28], [-10.38, 0.49, 25.64], [-10.05, 5.76, 25.45], [-4.31, 5.68, 25.36], [-4.44, 2.9, 25.39], [-2.86, 3.59, 24.92]], "largest_force_eV_per_A": 0.04}, "notes_on_the_results": {"warnings": ["Bi₄Ge₃O₁₂'s bare levels, and so the dipole, are those of its partly filled plane, and may be far from a real surface's. So may the line-up, where the crystals hardly bond.", "The joined cell has rearranged, moving an atom of O in Bi₄Ge₃O₁₂ by 1.9 Å, and another search could end elsewhere.", "The crystals have begun to react or mix, and the values include that. These atoms have lost at least half of their shortest bonds to their own crystal, and are bonded to the other: 1 O of Bi₄Ge₃O₁₂ (from Ge to Ga).", "Alone, the slab of Bi₄Ge₃O₁₂ has rearranged, moving an atom of O by 2.8 Å. Its bare levels are that slab's, and the work is measured against it.", "The joined cell is the search's own, and wasn't started again from the lower bare film, so it may not be the lowest. A lower one would have a higher work, and could have another line-up and dipole.", "The comparison with measurements had each search's own bare slabs and joined cell, so it doesn't test a work that is found this way.", "The comparison with measurements had no search of the whole zone, and took every spin–orbit shift from r²SCAN, so it doesn't test how the edges of Bi₄Ge₃O₁₂ are found here."]}, "run_times": ["structure search with the learned potential PET-MAD and D3 (325 atoms): 1,959 s on 16 vCPUs (AMD EPYC).", "r²SCAN+rVV10 potentials and edges of a bulk crystal in our DFT code, 2 runs (8 to 38 atoms): 8 to 28 s each on 16 vCPUs (AMD EPYC, Intel Xeon).", "HSE06 band edges of a bulk crystal in our DFT code (8 atoms): 14 s on 16 vCPUs (Intel Xeon).", "HSE06 band edges of a bulk crystal in our DFT code (38 atoms): 45 s on 60 vCPUs (AMD EPYC).", "r²SCAN+rVV10 relaxation of a slab in our DFT code, 3 runs (133 to 325 atoms): 178 to 1,024 s each on 16 vCPUs (AMD EPYC, Intel Xeon).", "r²SCAN+rVV10 single point of a slab in our DFT code, 3 runs (133 to 325 atoms): 75 to 398 s each on 16 vCPUs (AMD EPYC).", "r²SCAN+rVV10 relaxation of the film that starts from the table's slab in our DFT code (133 atoms): 202 s on 16 vCPUs (Intel Xeon).", "r²SCAN+rVV10 single point of the film that starts from the table's slab in our DFT code (133 atoms): 98 s on 16 vCPUs (Intel Xeon).", "HSE06 band edges of AlGa₃N₄, at listed points and over the zone, in our DFT code (8 atoms): 19 s on 16 vCPUs (AMD EPYC).", "HSE06 band edges of Bi₄Ge₃O₁₂, at listed points and over the zone, in our DFT code (38 atoms): 43 s on 16 vCPUs (AMD EPYC).", "HSE06 band edges of Bi₄Ge₃O₁₂ over the zone, without and with spin–orbit coupling, each started from r²SCAN, in our DFT code (38 atoms): 4,048 s on 16 vCPUs (Intel Xeon)."]}